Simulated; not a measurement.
{"material": "amorphous Ge₃₁Te₄₁.₄Se₂₇.₆", "family": "chalcogenide glasses", "design": {"Ge": 31, "As": 0, "Sb": 0, "Si": 0, "Ga": 0, "chalcogens": {"Te": 60, "Se": 40}}, "nominal_atomic_percent": {"Ge": 31, "Te": 41.4, "Se": 27.6}, "method": "One small cell of this glass, which a learned potential quenched from the melt. r²SCAN-D3 in the DFT code relaxed the atoms without spin, in a cell whose volume the potential had set, and HSE06 was run on the result. A gap lies between a cell's highest filled and lowest empty levels at Γ. The gap without tail states leaves about four orbitals per hundred atoms out of each band. The formation energy is from the elements' crystals, with no correction. The quench is many orders of magnitude faster than any real melt's, and the glass has no hydrogen or pores, so a deposited film may be denser or lighter. This composition may crystallise or unmix when it is really melted. In tests r²SCAN-D3 lowered the potential's resting cells by 20 to 75 meV/atom, so the potential's structures are approximate.", "check_against_measurements": "None of these values has been checked against measurements.", "atoms_in_the_cell": {"Ge": 25, "Se": 22, "Te": 33}, "shows_crystalline_order": false, "formation_energy_ev_per_atom": -0.032, "r2scan_gap_ev": 0.451, "r2scan_gap_without_tail_states_ev": 0.941, "hse06_gap_ev": 0.716, "hse06_gap_without_tail_states_ev": 1.291, "relaxation": {"converged": true, "steps": 16, "energy_change_ev": -1.7, "largest_force_left_ev_per_angstrom": 0.063}, "structure_from_the_learned_potential": {"cubic_cell_side_angstrom": 13.887, "positions_angstrom": {"Ge": [[2.929, 12.745, 2.675], [7.301, 12.404, 10.251], [5.836, 9.463, 11.341], [0.682, 9.331, 1.99], [11.728, 3.214, 2.078], [12.917, 2.635, 12.495], [9.575, 1.71, 9.553], [5.28, 5.975, 8.043], [3.099, 6.794, 10.575], [5.391, 12.981, 12.935], [3.998, 10.447, 5.363], [2.147, 13.427, 6.198], [13.2, 9.386, 12.685], [2.09, 1.029, 11.439], [9.322, 10.632, 4.838], [12.134, 9.247, 9.268], [7.362, 8.213, 4.066], [5.59, 0.3, 6.334], [8.644, 5.169, 10.225], [4.787, 10.005, 1.833], [5.636, 5.542, 12.556], [13.495, 1.131, 9.067], [0.488, 1.672, 0.342], [3.397, 2.805, 6.508], [4.291, 2.27, 0.136]], "Se": [[4.99, 11.742, 10.423], [8.739, 9.641, 2.717], [5.162, 0.431, 1.315], [1.445, 13.597, 13.32], [7.919, 2.957, 10.755], [9.537, 2.829, 2.922], [1.721, 11.525, 4.632], [4.742, 1.801, 8.143], [3.563, 1.125, 4.728], [5.877, 4.03, 0.483], [4.443, 1.515, 11.693], [5.192, 11.742, 3.507], [0.843, 6.358, 10.349], [2.261, 3.088, 1.127], [2.574, 10.637, 0.986], [12.837, 1.082, 2.061], [12.075, 11.247, 13.661], [4.225, 12.214, 7.162], [7.689, 13.634, 12.226], [1.598, 13.637, 9.547], [13.862, 7.745, 0.383], [11.651, 8.168, 11.335]], "Te": [[10.933, 6.792, 2.971], [1.296, 5.609, 3.235], [11.624, 4.502, 13.692], [11.252, 5.125, 9.807], [11.51, 0.753, 11.238], [8.702, 5.978, 4.338], [0.847, 3.158, 7.17], [4.35, 5.105, 5.746], [7.972, 6.687, 12.225], [1.429, 10.289, 11.438], [1.19, 8.15, 4.264], [8.208, 13.731, 8.169], [3.824, 7.388, 13.048], [0.747, 9.8, 8.844], [10.804, 3.259, 7.828], [12.593, 4.782, 4.101], [10.827, 11.489, 9.169], [12.569, 10.996, 2.285], [8.469, 10.1, 10.365], [4.568, 4.541, 10.213], [9.082, 12.879, 1.767], [7.852, 6.17, 7.943], [5.046, 7.681, 2.956], [11.771, 9.845, 5.484], [9.229, 13.225, 4.498], [8.827, 1.559, 0.82], [13.528, 1.443, 5.307], [12.477, 13.433, 7.118], [7.357, 9.631, 6.288], [11.328, 7.762, 7.274], [4.187, 8.287, 8.661], [6.571, 10.475, 13.86], [1.017, 3.465, 11.024]]}}, "structure_relaxed_by_dft": {"cubic_cell_side_angstrom": 13.887, "positions_angstrom": {"Ge": [[3.177, 12.84, 2.479], [7.241, 12.344, 10.281], [5.517, 9.455, 11.064], [0.909, 9.407, 2.166], [11.666, 3.264, 2.037], [12.82, 2.623, 12.431], [9.663, 1.616, 9.763], [5.278, 5.913, 8.166], [2.785, 6.696, 10.312], [5.253, 12.621, 12.941], [4.166, 10.543, 5.405], [2.2, 13.439, 6.277], [13.206, 9.472, 12.943], [1.92, 0.966, 11.417], [9.65, 10.716, 4.852], [12.055, 9.459, 9.48], [7.713, 8.268, 4.107], [5.625, 0.589, 5.763], [8.532, 5.018, 10.233], [5.114, 9.836, 1.855], [5.239, 5.415, 12.413], [13.427, 1.304, 9.05], [0.339, 1.601, 0.289], [3.3, 2.874, 6.413], [4.164, 2.088, 0.126]], "Se": [[4.902, 11.837, 10.339], [9.15, 9.573, 2.695], [5.103, 0.405, 1.475], [1.213, 13.486, 13.346], [8.161, 2.854, 11.153], [9.459, 2.906, 2.891], [1.768, 11.348, 4.916], [4.942, 1.935, 7.787], [3.4, 1.316, 4.548], [5.823, 3.817, 0.199], [4.279, 1.281, 11.752], [5.302, 11.692, 3.419], [0.68, 6.274, 9.618], [2.139, 3.099, 0.873], [2.869, 10.405, 1.028], [12.725, 1.123, 2.05], [11.841, 11.047, 0.23], [4.59, 12.482, 6.907], [7.55, 13.5, 12.342], [1.502, 13.695, 9.441], [0.018, 7.814, 0.653], [11.641, 8.345, 11.578]], "Te": [[11.154, 7.167, 2.794], [1.354, 5.662, 3.196], [11.623, 4.547, 13.658], [11.122, 5.286, 9.99], [11.607, 0.47, 11.26], [9.355, 6.319, 4.765], [0.798, 3.289, 7.089], [3.846, 5.418, 6.053], [7.486, 6.688, 11.937], [1.558, 10.082, 11.629], [1.46, 8.158, 4.373], [8.176, 13.886, 8.327], [3.376, 7.176, 12.845], [0.659, 10.091, 9.033], [10.876, 3.253, 8.092], [12.636, 4.966, 3.947], [10.743, 11.67, 9.385], [13.246, 11.486, 2.35], [8.11, 9.911, 10.203], [4.252, 4.4, 10.124], [8.866, 12.789, 1.669], [7.707, 5.195, 7.727], [5.468, 7.521, 3.009], [11.939, 9.879, 5.758], [9.845, 13.247, 4.28], [8.784, 1.574, 0.854], [13.562, 1.432, 5.381], [12.205, 13.538, 7.211], [7.477, 9.878, 6.125], [11.208, 7.907, 7.516], [4.222, 8.311, 8.692], [6.689, 10.125, 13.786], [0.937, 3.438, 10.968]]}}, "run_times": ["a learned potential's quench at 0.5 K/ps in LAMMPS, 4 melts to a run, 4 runs (399 to 401 atoms): 5,145 to 5,201 s each on 4 vCPUs (AMD EPYC).", "a learned potential's quench of 6 small cells in LAMMPS (80 atoms): 275 s on 4 vCPUs (AMD EPYC).", "r²SCAN-D3 relaxation, 6 runs (79 to 80 atoms): 273 to 1,057 s each on 16 vCPUs (AMD EPYC, Intel Xeon).", "r²SCAN-D3 single point, 6 runs (79 to 80 atoms): 9 to 28 s each on 16 vCPUs (AMD EPYC, Intel Xeon).", "HSE06 single point, 6 runs (79 to 80 atoms): 30 to 86 s each on 16 vCPUs (AMD EPYC, Intel Xeon)."]}